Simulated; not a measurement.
{"series": "Competing phases: a (100) superlattice of anatase TiO₂ and another oxide, with 2 and 1 planes of cations in turn, stress-free", "what_changes": "that oxide", "about": "These values are gathered from the members' own records, and the series may have further members that aren't given here. A pair of members is compared in the methods that have both. The methods disagree on it if two put it in opposite orders, each by more than any stated margin, and it's otherwise too close to tell if one is within that margin. Signs are counted likewise. A percentage is null where the mean size is within the margin. Agreement between methods doesn't show that they're right.", "quantities": [{"quantity": "its energy over the compounds into which it could split, in meV per formula unit", "methods_and_checks": ["DFT in VASP at 0 K, in small ordered cells, from structures that the learned potential PET-MAD proposed. Each functional has its own relaxations, but for HSE06, which is on the r²SCAN+rVV10 structures. For such cells it has no check against measurements."], "members": [{"member": "GeO₂", "r²SCAN+rVV10": 130.0, "PBEsol": 93.6, "LDA": 114.2, "HSE06": 101.0}, {"member": "SnO₂", "r²SCAN+rVV10": 184.3, "PBEsol": 158.5, "LDA": 179.7, "HSE06": 150.8}], "agreement": {"margin": 1.5, "all methods": {"on_each_member's_sign": {"agree": 2, "disagree": 0}, "on_each_pair's_order": {"agree": 1, "disagree": 0}}, "PBEsol against r²SCAN+rVV10": {"on_each_member's_sign": {"agree": 2, "disagree": 0}, "on_each_pair's_order": {"agree": 1, "disagree": 0}, "mean_difference": -31.1, "mean_absolute_difference_as_percent_of_the_mean_size": 19.8, "mean_absolute_difference_in_changes_between_members_as_percent_of_their_mean_size": 19.5}, "LDA against r²SCAN+rVV10": {"on_each_member's_sign": {"agree": 2, "disagree": 0}, "on_each_pair's_order": {"agree": 1, "disagree": 0}, "mean_difference": -10.2, "mean_absolute_difference_as_percent_of_the_mean_size": 6.5, "mean_absolute_difference_in_changes_between_members_as_percent_of_their_mean_size": 20.6}, "HSE06 against r²SCAN+rVV10": {"on_each_member's_sign": {"agree": 2, "disagree": 0}, "on_each_pair's_order": {"agree": 1, "disagree": 0}, "mean_difference": -31.2, "mean_absolute_difference_as_percent_of_the_mean_size": 19.9, "mean_absolute_difference_in_changes_between_members_as_percent_of_their_mean_size": 8.3}}}]}